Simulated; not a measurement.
{"series": "Single impacts of Cl at 5 eV on a free monolayer of h-BN, along the normal", "what_changes": "the aim", "about": "These values are gathered from the members' own records, and the series may have further members that aren't given here. A pair of members is compared in the methods that have both. The methods disagree on it if two put it in opposite orders, each by more than any stated margin, and it's otherwise too close to tell if one is within that margin. Signs are counted likewise. A percentage is null where the mean size is within the margin. Agreement between methods doesn't show that they're right.", "quantities": [{"quantity": "the projectile's greatest depth beneath the host's highest atom, in Å", "methods_and_checks": ["Each value is from one trajectory of a neutral atom into a slab at rest, by Born–Oppenheimer dynamics in VASP in the functional that is named. It hasn't been checked against measurements."], "members": [{"member": "a point 0.1 Å from the highest B atom", "note": "Its own record lists a doubt.", "r²SCAN": -1.53}, {"member": "point 1 of an evenly scattered sequence", "note": "Its own record lists a doubt.", "r²SCAN": -1.44}]}, {"quantity": "the greatest kinetic energy of any of the slab's atoms, in eV", "methods_and_checks": ["Each value is from one trajectory of a neutral atom into a slab at rest, by Born–Oppenheimer dynamics in VASP in the functional that is named. It hasn't been checked against measurements."], "members": [{"member": "a point 0.1 Å from the highest B atom", "note": "Its own record lists a doubt.", "r²SCAN": 1.2}, {"member": "point 1 of an evenly scattered sequence", "note": "Its own record lists a doubt.", "r²SCAN": 1.59}]}, {"quantity": "the potential energy at the step with the greatest force on the projectile, in eV", "methods_and_checks": ["Single points in VASP on structures from one r²SCAN trajectory for each member, counted from the slab at rest and the projectile far away. All the methods share those structures, and what an impact leaves is partly chance, so their agreement doesn't make a jump between members a trend. No such energy has been checked against a measurement."], "members": [{"member": "a point 0.1 Å from the highest B atom", "note": "Its own record lists a doubt.", "r²SCAN": 3.03, "r²SCAN+rVV10": 2.9, "PBEsol": 2.41, "RPBE": 3.31}, {"member": "point 1 of an evenly scattered sequence", "note": "Its own record lists a doubt.", "r²SCAN": 2.7, "r²SCAN+rVV10": 2.56, "PBEsol": 2.14, "RPBE": 3.07}], "agreement": {"margin": 0.2, "all methods": {"on_each_member's_sign": {"agree": 2, "disagree": 0}, "on_each_pair's_order": {"agree": 1, "disagree": 0}}, "r²SCAN+rVV10 against r²SCAN": {"on_each_member's_sign": {"agree": 2, "disagree": 0}, "on_each_pair's_order": {"agree": 1, "disagree": 0}, "mean_difference": -0.135, "mean_absolute_difference_as_percent_of_the_mean_size": 4.7, "mean_absolute_difference_in_changes_between_members_as_percent_of_their_mean_size": 3.0}, "PBEsol against r²SCAN": {"on_each_member's_sign": {"agree": 2, "disagree": 0}, "on_each_pair's_order": {"agree": 1, "disagree": 0}, "mean_difference": -0.59, "mean_absolute_difference_as_percent_of_the_mean_size": 20.6, "mean_absolute_difference_in_changes_between_members_as_percent_of_their_mean_size": 18.2}, "RPBE against r²SCAN": {"on_each_member's_sign": {"agree": 2, "disagree": 0}, "on_each_pair's_order": {"agree": 1, "disagree": 0}, "mean_difference": 0.325, "mean_absolute_difference_as_percent_of_the_mean_size": 11.3, "mean_absolute_difference_in_changes_between_members_as_percent_of_their_mean_size": 27.3}}}]}